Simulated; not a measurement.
{"series": "Wet etching of Si(SiH₃)₃–H by H₂O₂, as an oxidant", "what_changes": "the number of explicit waters", "about": "These values are gathered from the members' own records, and the series may have further members that aren't given here. A pair of members is compared in the methods that have both. The methods disagree on it if two put it in opposite orders, each by more than any stated margin, and it's otherwise too close to tell if one is within that margin. Signs are counted likewise. A percentage is null where the mean size is within the margin. Agreement between methods doesn't show that they're right.", "quantities": [{"quantity": "the free-energy barrier at 25 °C, in kJ/mol, as the largest rise from the separate reactants, their complex or an intermediate", "methods_and_checks": ["Each cluster is a free molecule, whose name gives the bond that breaks after a dash, or as atoms 1 and 2 of its SMILES, and one step's rate isn't a film's etch rate. The functionals' values are def2-TZVPD single points by PySCF 2.15.1, in SMD water unless another continuum is named, on B3LYP-D4's structures, which a learned potential proposed, and with B3LYP-D4's vibrations. Any CCSD(T) is Psi4 1.11's DLPNO, with MP2's correction to the basis limit and ωB97M-V's solvation. The separate reactants are the cluster alone, and the etchant with its waters, each at 1 mol/L but for water, which is pure. Every method's barrier is along the path whose top is the lowest found by ωB97M-V, though it may start from a minimum beside that path, and every method's highest free energy is on that same path, which needn't be the lowest by the other methods. These calculations missed their check against measurements. ωB97M-V's barriers are 13 kJ/mol (17%) off on average for molecules in water, and order 49 of 53 clearly different pairs rightly, but its differences are about as far off as the measured ones are large. Against films' etch rates it's 27 kJ/mol (30%) off for Si, Ge and their compounds, and 44 (54%) too low for metals' oxides. It orders only 24 of 35 clear pairs of films rightly, and wrongly makes nitride faster than silica in dilute HF, and Ge slower than Si in H₂O₂.", "In our oxidations by peroxides, ωB97M-V is on average 14 kJ/mol (about 12% of the barrier) above CCSD(T) at 100 highest saddles whose O–O is over 1.7 Å, by up to 49, but on average level with it at 292 shorter ones. So a barrier with a long O–O is probably too high, and its choice between two mechanisms with unlike O–O lengths is unreliable.", "The products' complex is the lowest oxidised form that was found, which may lie further steps beyond the last saddle."], "members": [{"member": "no further water molecules", "note": "Oxidation in one step. Its record lists a doubt.", "ωB97M-V": 185.0, "PBE0-D3(BJ)": 141.9, "r²SCAN-D4": 99.4, "LC-ωPBE-D3(BJ)": 210.6, "CCSD(T)": 136.0, "ωB97M-V in C-PCM": 189.7}, {"member": "1 further water molecule", "note": "Oxidation in several steps. Its record lists a doubt.", "ωB97M-V": 157.7, "PBE0-D3(BJ)": 149.0, "LC-ωPBE-D3(BJ)": 177.8, "ωB97M-V in C-PCM": 164.5}, {"member": "2 further water molecules", "note": "Oxidation in several steps. Its record lists a doubt.", "ωB97M-V": 149.4, "PBE0-D3(BJ)": 137.0, "LC-ωPBE-D3(BJ)": 170.8, "CCSD(T)": 153.5, "ωB97M-V in C-PCM": 152.3}, {"member": "3 further water molecules", "note": "Oxidation in one step. Its record lists a doubt.", "ωB97M-V": 147.4, "PBE0-D3(BJ)": 134.0, "r²SCAN-D4": 105.0, "LC-ωPBE-D3(BJ)": 167.4, "CCSD(T)": 151.6, "ωB97M-V in C-PCM": 151.1}, {"member": "4 further water molecules", "note": "Oxidation in several steps.", "ωB97M-V": 145.9, "PBE0-D3(BJ)": 131.2, "r²SCAN-D4": 102.9, "LC-ωPBE-D3(BJ)": 165.7, "ωB97M-V in C-PCM": 148.5}, {"member": "6 further water molecules", "note": "Oxidation in one step.", "ωB97M-V": 147.1, "PBE0-D3(BJ)": 131.4, "r²SCAN-D4": 103.3, "LC-ωPBE-D3(BJ)": 167.2, "ωB97M-V in C-PCM": 152.0}]}, {"quantity": "the path's highest free energy above the separate reactants at 25 °C, in kJ/mol", "methods_and_checks": ["Each cluster is a free molecule, whose name gives the bond that breaks after a dash, or as atoms 1 and 2 of its SMILES, and one step's rate isn't a film's etch rate. The functionals' values are def2-TZVPD single points by PySCF 2.15.1, in SMD water unless another continuum is named, on B3LYP-D4's structures, which a learned potential proposed, and with B3LYP-D4's vibrations. Any CCSD(T) is Psi4 1.11's DLPNO, with MP2's correction to the basis limit and ωB97M-V's solvation. The separate reactants are the cluster alone, and the etchant with its waters, each at 1 mol/L but for water, which is pure. Every method's barrier is along the path whose top is the lowest found by ωB97M-V, though it may start from a minimum beside that path, and every method's highest free energy is on that same path, which needn't be the lowest by the other methods. These calculations missed their check against measurements. ωB97M-V's barriers are 13 kJ/mol (17%) off on average for molecules in water, and order 49 of 53 clearly different pairs rightly, but its differences are about as far off as the measured ones are large. Against films' etch rates it's 27 kJ/mol (30%) off for Si, Ge and their compounds, and 44 (54%) too low for metals' oxides. It orders only 24 of 35 clear pairs of films rightly, and wrongly makes nitride faster than silica in dilute HF, and Ge slower than Si in H₂O₂.", "In our oxidations by peroxides, ωB97M-V is on average 14 kJ/mol (about 12% of the barrier) above CCSD(T) at 100 highest saddles whose O–O is over 1.7 Å, by up to 49, but on average level with it at 292 shorter ones. So a barrier with a long O–O is probably too high, and its choice between two mechanisms with unlike O–O lengths is unreliable.", "The products' complex is the lowest oxidised form that was found, which may lie further steps beyond the last saddle."], "members": [{"member": "no further water molecules", "ωB97M-V": 185.0, "PBE0-D3(BJ)": 141.9, "r²SCAN-D4": 99.4, "LC-ωPBE-D3(BJ)": 210.6, "CCSD(T)": 136.0, "ωB97M-V in C-PCM": 189.7}, {"member": "1 further water molecule", "ωB97M-V": 157.7, "PBE0-D3(BJ)": 149.0, "LC-ωPBE-D3(BJ)": 177.8, "ωB97M-V in C-PCM": 164.5}, {"member": "2 further water molecules", "ωB97M-V": 149.4, "PBE0-D3(BJ)": 137.0, "LC-ωPBE-D3(BJ)": 170.8, "CCSD(T)": 153.5, "ωB97M-V in C-PCM": 152.3}, {"member": "3 further water molecules", "ωB97M-V": 147.4, "PBE0-D3(BJ)": 134.0, "r²SCAN-D4": 105.0, "LC-ωPBE-D3(BJ)": 167.4, "CCSD(T)": 151.6, "ωB97M-V in C-PCM": 151.1}, {"member": "4 further water molecules", "ωB97M-V": 145.9, "PBE0-D3(BJ)": 131.2, "r²SCAN-D4": 102.9, "LC-ωPBE-D3(BJ)": 165.7, "ωB97M-V in C-PCM": 148.5}, {"member": "6 further water molecules", "ωB97M-V": 147.1, "PBE0-D3(BJ)": 131.4, "r²SCAN-D4": 103.3, "LC-ωPBE-D3(BJ)": 167.2, "ωB97M-V in C-PCM": 152.0}]}]}